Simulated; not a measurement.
{"material": "P3₁21 BiPO₄(0001) on Fd-3m ZnAl₂S₄(111)", "family": "junctions of semiconductors and insulators", "design": {"substrate": "ZnAl2S4", "film": "BiPO4", "fit": 1}, "method": "One abrupt interface between two stoichiometric slabs in vacuum, at 0 K, with the film strained to the substrate. Indices are on the axes of each space group's standard setting. Each crystal was relaxed beforehand in r²SCAN+rVV10 in VASP. The learned potential PET-MAD ranked its faces and endings, and with D3 chose the arrangement, and but for magnetic metals and some other magnets set the film's thinning and inner displacements and each slab's far face, which DFT holds as they are. r²SCAN+rVV10 in our DFT code (PAW, 480 eV, dipole correction) relaxed up to 6 Å on each side of the interface, and the same atoms of each slab alone, for up to three pairs of endings. The values are those of the pair with the highest work of separation less the cost of its two cuts, which is the potential's less what the bare slabs gain in DFT. Band edges are those of the unstrained bulk crystals in HSE06, plus any spin–orbit shift, lined up by the atoms' potentials in each slab's middle, and followed to the interface along any field there. The spin–orbit shifts of BiPO₄ are HSE06's own, on that build. They're how far the whole zone's edges move, against the mean potential, when the coupling is turned on. The spin–orbit shifts of ZnAl₂S₄ are from r²SCAN in VASP.", "check_against_measurements": {"summary": "The valence offsets were compared with published measurements on 103 pairs, whatever face was measured, and the conduction offsets on 40, many of them derived from measured gaps. They were 0.91 and 0.93 eV off (root mean square). Half of the valence offsets were within 0.38 eV, but 19 missed by over 1 eV, and the worst by 3.9 eV. Sorted afterwards, those with a face that is said to be made neutral by a partly filled plane, or with a warning of a field, did no better than predicting no change, and those with a gap of over 6 eV were about 1.2 eV off. The work and the dipole are unchecked. About a fifth of the library was added after this comparison: most of its magnets, ordered alloys and semimetals, every crystal of over 24 atoms, and those with Pr, Nd or a noble gas.", "properties": {"valence offset": {"bar": "missed, with a mean error in a change of 0.92 eV, against a bar of 0.35 and 1.76 for predicting no change", "least_change_taken_as_resolved": "0.95 eV"}, "conduction offset": {"bar": "missed, with a mean error in a change of 0.70 eV, against a bar of 0.35 and 1.42 for predicting no change", "least_change_taken_as_resolved": "0.95 eV"}}}, "known_limit": "Our DFT code often warns that a k-mesh, which is shifted off Γ, lacks the crystal's symmetry. For 107 bulk crystals with that warning, the HSE06 gaps were within 0.1 eV of VASP's. Its effect on the slabs is untested.", "warnings": ["Nothing tests how far the two crystals would react in time, or whether this interface could be grown. Other faces, endings or oxygen contents can give very different values."], "caution": "Some of these results are doubtful; see the notes after them.", "substrate": {"formula": "ZnAl2S4", "space_group": "Fd-3m", "lattice_lengths_A": [9.982, 9.982, 9.982], "face": "(111)", "cells_in_the_ending": 2, "outer_planes_before_relaxing": "Al, Zn₂ at 0.7 Å, S₈ at 1.5 Å, Al₆ at 2.9 Å", "on_the_relaxed_bare_face": "each element's outermost atom lies at a depth of 0.0 Å for Al, 0.6 Å for Zn and 0.7 Å for S", "hse06_gap_eV": 3.41, "r2scan_rvv10_gap_without_spin_orbit_coupling_eV": 2.87, "spin_orbit_coupling_included": true, "bare_ionisation_energy_eV": 6.07, "bare_electron_affinity_eV": 2.66}, "film": {"formula": "BiPO4", "space_group": "P3_121", "lattice_lengths_A": [6.953, 6.953, 6.444], "face": "(0001)", "cells_in_the_ending": 2, "outer_planes_before_relaxing": "BiO₄, P₂ at 1.1 Å, Bi₂O₆ at 2.1 Å, O₂ at 2.4 Å", "on_the_relaxed_bare_face": "each element's outermost atom lies at a depth of 0.0 Å for O, 0.3 Å for Bi and 0.8 Å for P", "note": "The lattice lengths are the unstrained crystal's, and the bare levels the strained film's.", "hse06_gap_eV": 4.91, "r2scan_rvv10_gap_without_spin_orbit_coupling_eV": 4.89, "spin_orbit_coupling_included": true, "bare_ionisation_energy_eV": 8.71, "bare_electron_affinity_eV": 3.8}, "fit": "2 cells of BiPO₄(0001) on 2 of ZnAl₂S₄(111), with [1-210] along [1-10], in 86.3 Å² and 220 atoms; the film is strained by +1.5% and +1.5% in the plane and −0.3% along its normal", "values": {"valence_offset_eV": -1.99, "conduction_offset_eV": -0.5, "work_of_separation_J_per_m2": 1.34, "shortest_distance_across_A": 1.74, "interface_dipole_eV": 0.64, "alignment": "staggered (type II), with the lower conduction edge in BiPO₄ and the higher valence edge in ZnAl₂S₄"}, "standard_errors": {}, "definitions": {"valence_offset_eV": "The film's valence edge less the substrate's.", "conduction_offset_eV": "The film's conduction edge less the substrate's.", "work_of_separation_J_per_m2": "The energy to part the interface into two relaxed slabs, with the film still strained.", "shortest_distance_across_A": "The shortest distance between an atom of the substrate and one of the film.", "interface_dipole_eV": "How far joining raises the film's levels against the substrate's, from where a common vacuum level puts them."}, "search": ["the learned potential PET-MAD, with D3's dispersion, relaxed 32 placings, and has a work of separation of 1.38 J/m² for this one", "ZnAl₂S₄(111) is made neutral by a partly filled outer plane, and ends, before relaxing and in 2 cells of its face, in Al, Zn₂ at 0.7 Å, S₈ at 1.5 Å, Al₆ at 2.9 Å", "BiPO₄(0001) is made neutral by a partly filled outer plane, and ends, before relaxing and in 2 cells of its face, in BiO₄, P₂ at 1.1 Å, Bi₂O₆ at 2.1 Å, O₂ at 2.4 Å", "BiPO₄ is chiral, and the search may have laid it in either hand"], "other_endings": [], "bonding": "shortest distance across 1.74 Å (O–Al, the film's atom first); contacts within 1.17 times their covalent radii and 0.7 Å of both atoms' shortest: O–Al 1.2 per nm² at 1.74 Å, O–Zn 2.3 per nm² at 1.95–1.96 Å, Bi–S 3.5 per nm² at 2.69–2.81 Å", "structure": {"cell_A": [[-3.529, 6.113, 0.0], [-10.587, -6.113, 0.0], [0.0, 0.0, 56.0]], "symbols": "Al Zn Zn S S S S S S S S Al Al Al Al Al Al S S S S S S S S Zn Zn Al Al Zn Zn S S S S S S S S Al Al Al Al Al Al S S S S S S S S Zn Zn Al Al Zn Zn S S S S S S S S Al Al Al Al Al Al S S S S S S S S Zn Zn Al Al Zn Zn S S S S S S S S Al Al Al Al Al Al S S S S S S S S Zn Zn Al Bi O O O O P P O O O O Bi Bi O O O O P P O O O O Bi Bi O O O O P P O O O O Bi Bi O O O O P P O O O O Bi Bi O O O O P P O O O O Bi Bi O O O O P P O O O O Bi Bi O O O O P P O O O O Bi Bi O O O O P P O O O O Bi Bi O O O O P P O O O O Bi", "substrate_atoms": 112, "positions_from_the_learned_potential_A": [[-7.09, 4.05, 6.84], [-10.84, 1.89, 7.7], [-3.34, 2.14, 7.48], [-8.98, -2.91, 7.6], [-8.78, 3.07, 7.73], [-10.54, -0.21, 7.61], [-5.38, 3.07, 7.72], [-12.11, -2.92, 7.56], [-3.55, -0.08, 7.72], [-3.55, 6.1, 7.78], [-7.03, 0.0, 7.83], [-5.42, -0.99, 9.19], [-5.15, 5.18, 9.18], [-7.1, 1.9, 9.19], [-12.31, -1.0, 8.96], [-8.85, -1.03, 9.0], [-10.55, -4.05, 8.96], [-7.05, 4.08, 10.33], [-10.59, -2.04, 10.36], [-8.73, 0.92, 10.53], [-12.49, 0.94, 10.47], [-7.09, -1.91, 10.53], [-1.63, 0.99, 10.5], [-5.39, 0.96, 10.54], [-3.49, 4.2, 10.5], [-7.12, -4.11, 11.29], [-3.49, 2.06, 11.3], [-0.0, 0.0, 11.98], [-7.06, 0.0, 11.98], [-3.53, -2.04, 12.7], [-10.59, -2.04, 12.7], [-5.42, -0.94, 13.47], [-1.63, -0.94, 13.47], [-7.06, 1.89, 13.47], [-12.48, -0.94, 13.47], [-8.69, -0.94, 13.47], [-10.59, -4.22, 13.47], [-7.06, -4.08, 13.58], [-3.53, 2.04, 13.58], [-1.76, 1.02, 14.86], [-8.82, -5.09, 14.86], [-3.53, 4.08, 14.86], [-8.82, 1.02, 14.86], [-5.29, 1.02, 14.86], [-7.06, -2.04, 14.86], [-0.0, 0.0, 16.14], [-7.06, 0.0, 16.14], [-5.16, 2.98, 16.25], [-5.42, -3.13, 16.25], [-3.53, 0.15, 16.25], [-8.69, -3.13, 16.25], [-1.89, 2.98, 16.25], [-10.59, 0.15, 16.25], [-3.53, -2.04, 17.02], [-10.59, -2.04, 17.02], [-7.06, -4.08, 17.74], [-3.53, 2.04, 17.74], [-0.0, 0.0, 18.46], [-7.06, 0.0, 18.46], [-1.89, 1.09, 19.24], [-8.69, -5.02, 19.24], [-3.53, 3.93, 19.24], [-8.95, 1.09, 19.24], [-5.16, 1.09, 19.24], [-7.06, -2.19, 19.24], [-3.53, -2.04, 19.34], [-10.59, -2.04, 19.34], [-8.82, -3.06, 20.63], [-5.29, -3.06, 20.63], [-10.59, 0.0, 20.63], [-5.29, 3.06, 20.63], [-1.76, 3.06, 20.63], [-3.53, -0.0, 20.63], [-7.06, -4.08, 21.91], [-3.53, 2.04, 21.91], [-12.22, -1.09, 22.01], [-1.89, -1.09, 22.01], [-10.59, -3.93, 22.01], [-5.16, -1.09, 22.01], [-8.95, -1.09, 22.01], [-7.06, 2.19, 22.01], [-0.0, 0.0, 22.79], [-7.06, 0.0, 22.79], [-3.53, -2.04, 23.51], [-10.59, -2.04, 23.51], [-10.58, 2.03, 24.21], [-3.51, 2.01, 24.22], [-8.93, -2.99, 24.97], [-5.19, -2.96, 24.96], [-10.6, -0.15, 24.94], [-5.4, 3.12, 24.96], [-12.23, -2.99, 24.97], [-3.53, -0.14, 25.02], [-3.53, 6.11, 25.11], [-7.03, -0.04, 25.15], [-5.24, -1.05, 26.46], [-5.31, 5.05, 26.42], [-7.04, 2.12, 26.33], [-12.33, -1.05, 26.4], [-8.91, -1.07, 26.36], [-10.6, -4.01, 26.4], [-7.06, 4.05, 27.69], [-10.6, -2.01, 27.68], [-8.78, 1.02, 27.53], [-8.91, -5.09, 27.69], [-7.1, -1.86, 27.99], [-1.59, 0.89, 27.77], [-5.45, 0.97, 27.87], [-3.53, 4.17, 27.73], [-10.57, 1.99, 28.54], [-3.46, 2.02, 28.41], [-7.28, 0.2, 28.99], [-6.05, -0.05, 48.97], [-7.4, -1.7, 49.07], [-5.1, 4.55, 48.9], [-8.92, -3.72, 49.16], [-6.01, 2.18, 48.93], [-8.26, -2.76, 48.27], [-5.3, 3.25, 48.09], [-9.24, -1.92, 47.33], [-6.18, 3.8, 46.88], [-7.32, -3.41, 47.18], [-4.06, 2.67, 47.38], [-9.8, 0.17, 47.08], [-2.25, -0.14, 47.21], [-7.2, 0.32, 47.1], [-0.12, 0.12, 47.0], [-11.82, -0.47, 46.95], [-4.91, -0.43, 47.13], [-6.07, -0.12, 46.1], [-13.06, -0.19, 46.08], [-6.44, -1.33, 45.26], [-2.77, 4.72, 45.17], [-9.26, -5.13, 45.1], [-5.7, 0.98, 45.12], [-8.08, -2.92, 45.13], [-4.41, 3.19, 45.07], [-9.32, -0.52, 45.05], [-2.17, -0.63, 44.98], [-9.9, 1.81, 44.8], [-2.78, 1.72, 44.86], [-9.5, 0.59, 43.96], [-2.41, 0.53, 43.98], [-8.21, 0.82, 43.14], [-1.15, 0.82, 43.14], [-10.57, 0.14, 42.95], [-3.51, 0.14, 42.95], [-6.1, 0.1, 42.9], [-13.16, 0.1, 42.9], [-7.46, -2.12, 42.87], [-3.94, 4.0, 42.87], [-9.2, -3.84, 42.65], [-5.67, 2.27, 42.65], [-8.32, -2.87, 41.84], [-4.79, 3.24, 41.84], [-9.19, -1.92, 40.99], [-5.66, 4.19, 40.99], [-7.44, -3.62, 40.82], [-3.91, 2.49, 40.82], [-9.64, 0.25, 40.76], [-2.58, 0.25, 40.76], [-7.03, 0.22, 40.71], [-10.56, -5.89, 40.71], [-11.75, -0.45, 40.54], [-4.69, -0.45, 40.54], [-5.94, -0.17, 39.69], [-13.0, -0.17, 39.69], [-6.34, -1.42, 38.87], [-2.81, 4.7, 38.87], [-9.24, -5.16, 38.66], [-5.71, 0.95, 38.66], [-8.01, -2.88, 38.63], [-4.48, 3.24, 38.63], [-9.27, -0.61, 38.58], [-2.21, -0.61, 38.58], [-9.86, 1.76, 38.38], [-2.8, 1.76, 38.38], [-9.48, 0.52, 37.55], [-2.42, 0.52, 37.55], [-8.21, 0.82, 36.72], [-1.15, 0.82, 36.72], [-10.57, 0.14, 36.53], [-3.51, 0.14, 36.53], [-6.1, 0.1, 36.47], [-13.16, 0.1, 36.47], [-7.46, -2.12, 36.45], [-3.94, 4.0, 36.45], [-9.2, -3.84, 36.23], [-5.67, 2.27, 36.23], [-8.27, -2.93, 35.42], [-4.77, 3.21, 35.43], [-9.05, -2.05, 34.41], [-5.55, 4.12, 34.46], [-7.31, -3.7, 34.46], [-3.83, 2.4, 34.49], [-9.63, 0.12, 34.31], [-2.54, 0.25, 34.47], [-6.93, 0.29, 34.28], [-10.51, -5.82, 34.29], [-11.75, -0.56, 34.17], [-4.6, -0.51, 34.13], [-5.83, -0.12, 33.26], [-12.94, -0.11, 33.26], [-6.31, -1.32, 32.44], [-2.87, 4.87, 32.36], [-8.97, -5.05, 32.38], [-5.44, 1.04, 32.33], [-7.7, -3.07, 32.37], [-4.29, 2.97, 32.36], [-9.53, -0.55, 32.04], [-1.95, -0.11, 30.92], [-9.3, 1.9, 32.31], [-2.4, 1.8, 32.55], [-9.31, 0.75, 31.25], [-2.05, 1.41, 31.08], [-7.93, 0.63, 30.53], [-11.31, -4.11, 30.6], [-10.42, 1.14, 30.27], [-3.28, 2.07, 30.36], [-13.97, 0.08, 29.74]], "relaxed_positions_A": [[-7.09, 4.05, 6.84], [-10.84, 1.89, 7.7], [-3.34, 2.14, 7.48], [-8.98, -2.91, 7.6], [-8.78, 3.07, 7.73], [-10.54, -0.21, 7.61], [-5.38, 3.07, 7.72], [-12.11, -2.92, 7.56], [-3.55, -0.08, 7.72], [-3.55, 6.1, 7.78], [-7.03, 0.0, 7.83], [-5.42, -0.99, 9.19], [-5.15, 5.18, 9.18], [-7.1, 1.9, 9.19], [-12.31, -1.0, 8.96], [-8.85, -1.03, 9.0], [-10.55, -4.05, 8.96], [-7.05, 4.08, 10.33], [-10.59, -2.04, 10.36], [-8.73, 0.92, 10.53], [-12.49, 0.94, 10.47], [-7.09, -1.91, 10.53], [-1.63, 0.99, 10.5], [-5.39, 0.96, 10.54], [-3.49, 4.2, 10.5], [-7.12, -4.11, 11.29], [-3.49, 2.06, 11.3], [0.0, 0.0, 11.98], [-7.06, 0.0, 11.98], [-3.53, -2.04, 12.7], [-10.59, -2.04, 12.7], [-5.42, -0.94, 13.47], [-1.63, -0.94, 13.47], [-7.06, 1.89, 13.47], [-12.48, -0.94, 13.47], [-8.69, -0.94, 13.47], [-10.59, -4.22, 13.47], [-7.06, -4.08, 13.58], [-3.53, 2.04, 13.58], [-1.76, 1.02, 14.86], [-8.82, -5.09, 14.86], [-3.53, 4.08, 14.86], [-8.82, 1.02, 14.86], [-5.29, 1.02, 14.86], [-7.06, -2.04, 14.86], [0.0, 0.0, 16.14], [-7.06, 0.0, 16.14], [-5.16, 2.98, 16.25], [-5.42, -3.13, 16.25], [-3.53, 0.15, 16.25], [-8.69, -3.13, 16.25], [-1.89, 2.98, 16.25], [-10.59, 0.15, 16.25], [-3.53, -2.04, 17.02], [-10.59, -2.04, 17.02], [-7.06, -4.08, 17.74], [-3.53, 2.04, 17.74], [0.0, 0.0, 18.46], [-7.06, 0.0, 18.46], [-1.89, 1.09, 19.24], [-8.69, -5.02, 19.24], [-3.53, 3.93, 19.24], [-8.95, 1.09, 19.24], [-5.16, 1.09, 19.24], [-7.06, -2.19, 19.24], [-3.53, -2.04, 19.34], [-10.59, -2.04, 19.34], [-8.82, -3.06, 20.63], [-5.29, -3.06, 20.63], [-10.59, 0.0, 20.63], [-5.29, 3.06, 20.63], [-1.76, 3.06, 20.63], [-3.53, 0.0, 20.63], [-7.06, -4.08, 21.91], [-3.53, 2.04, 21.91], [-12.22, -1.09, 22.01], [-1.89, -1.09, 22.01], [-10.59, -3.93, 22.01], [-5.16, -1.09, 22.01], [-8.95, -1.09, 22.01], [-7.06, 2.19, 22.01], [0.0, 0.0, 22.79], [-7.06, 0.0, 22.79], [-3.53, -2.04, 23.51], [-10.59, -2.04, 23.51], [-10.58, 2.03, 24.2], [-3.51, 2.01, 24.21], [-8.93, -2.99, 24.99], [-5.19, -2.96, 24.98], [-10.6, -0.15, 24.95], [-5.4, 3.12, 24.97], [-12.23, -3.0, 24.99], [-3.52, -0.14, 25.03], [-3.52, 6.1, 25.13], [-7.03, -0.04, 25.16], [-5.24, -1.05, 26.46], [-5.32, 5.03, 26.42], [-7.05, 2.12, 26.34], [-12.32, -1.06, 26.4], [-8.91, -1.07, 26.36], [-10.59, -4.01, 26.4], [-7.06, 4.05, 27.72], [-10.6, -2.02, 27.7], [-8.78, 1.02, 27.56], [-8.91, -5.1, 27.72], [-7.1, -1.86, 28.02], [-1.6, 0.88, 27.79], [-5.45, 0.97, 27.9], [-3.53, 4.17, 27.76], [-10.58, 2.0, 28.55], [-3.47, 2.01, 28.45], [-7.28, 0.2, 29.01], [-6.06, -0.03, 49.0], [-7.41, -1.68, 49.1], [-5.1, 4.56, 48.92], [-8.92, -3.71, 49.19], [-6.02, 2.2, 48.96], [-8.27, -2.75, 48.3], [-5.3, 3.27, 48.12], [-9.25, -1.91, 47.36], [-6.18, 3.82, 46.91], [-7.32, -3.4, 47.21], [-4.07, 2.69, 47.41], [-9.81, 0.18, 47.11], [-2.26, -0.13, 47.24], [-7.2, 0.33, 47.13], [-0.13, 0.13, 47.03], [-11.83, -0.46, 46.97], [-4.92, -0.42, 47.16], [-6.07, -0.11, 46.13], [-13.06, -0.17, 46.11], [-6.45, -1.31, 45.29], [-2.77, 4.74, 45.2], [-9.26, -5.12, 45.13], [-5.71, 1.0, 45.15], [-8.09, -2.9, 45.15], [-4.42, 3.21, 45.1], [-9.32, -0.5, 45.08], [-2.18, -0.62, 45.01], [-9.9, 1.83, 44.83], [-2.79, 1.74, 44.88], [-9.5, 0.61, 43.99], [-2.42, 0.54, 44.01], [-8.22, 0.84, 43.17], [-1.16, 0.84, 43.17], [-10.57, 0.16, 42.98], [-3.51, 0.16, 42.98], [-6.11, 0.11, 42.92], [-13.16, 0.11, 42.92], [-7.47, -2.1, 42.9], [-3.94, 4.01, 42.9], [-9.2, -3.83, 42.68], [-5.67, 2.28, 42.68], [-8.32, -2.86, 41.86], [-4.79, 3.25, 41.86], [-9.19, -1.91, 41.02], [-5.66, 4.2, 41.02], [-7.44, -3.61, 40.85], [-3.91, 2.51, 40.85], [-9.64, 0.27, 40.79], [-2.58, 0.27, 40.79], [-7.04, 0.24, 40.74], [-10.57, -5.88, 40.74], [-11.75, -0.43, 40.57], [-4.69, -0.43, 40.57], [-5.95, -0.16, 39.72], [-13.01, -0.16, 39.72], [-6.35, -1.4, 38.9], [-2.82, 4.71, 38.9], [-9.24, -5.15, 38.69], [-5.71, 0.96, 38.69], [-8.01, -2.86, 38.66], [-4.48, 3.25, 38.66], [-9.27, -0.59, 38.6], [-2.21, -0.59, 38.6], [-9.86, 1.78, 38.41], [-2.8, 1.78, 38.41], [-9.48, 0.54, 37.58], [-2.42, 0.54, 37.58], [-8.22, 0.84, 36.75], [-1.16, 0.84, 36.75], [-10.57, 0.16, 36.55], [-3.51, 0.16, 36.55], [-6.11, 0.11, 36.5], [-13.16, 0.11, 36.5], [-7.47, -2.1, 36.47], [-3.94, 4.01, 36.47], [-9.2, -3.83, 36.25], [-5.67, 2.28, 36.25], [-8.28, -2.9, 35.44], [-4.78, 3.23, 35.45], [-9.08, -2.02, 34.46], [-5.57, 4.15, 34.5], [-7.33, -3.68, 34.48], [-3.85, 2.42, 34.51], [-9.64, 0.13, 34.32], [-2.56, 0.28, 34.47], [-6.91, 0.27, 34.33], [-10.49, -5.83, 34.33], [-11.74, -0.58, 34.22], [-4.58, -0.53, 34.14], [-5.82, -0.12, 33.28], [-12.92, -0.13, 33.3], [-6.32, -1.31, 32.46], [-2.85, 4.85, 32.41], [-8.95, -5.06, 32.43], [-5.45, 1.05, 32.37], [-7.68, -3.08, 32.37], [-4.3, 3.0, 32.36], [-9.55, -0.51, 32.07], [-1.98, -0.11, 31.02], [-9.28, 1.92, 32.35], [-2.41, 1.84, 32.59], [-9.31, 0.77, 31.28], [-2.05, 1.41, 31.13], [-7.94, 0.64, 30.55], [-11.32, -4.11, 30.64], [-10.44, 1.19, 30.33], [-3.28, 2.07, 30.4], [-13.99, 0.07, 29.71]], "largest_force_eV_per_A": 0.039}, "notes_on_the_results": {"warnings": ["Alone, the slab of ZnAl₂S₄ has states deep in its gap, as a face that isn't fully reconstructed does. Its bare levels, the dipole and the work may therefore be far from a real surface's, and so may the line-up where the crystals hardly bond.", "Alone, the slab of BiPO₄ has states deep in its gap, as a face that isn't fully reconstructed does. Its bare levels, the dipole and the work may therefore be far from a real surface's, and so may the line-up where the crystals hardly bond.", "The joined cell has rearranged, moving an atom of O in BiPO₄ by 1.9 Å, and another search could end elsewhere.", "Alone, the slab of BiPO₄ has rearranged, moving an atom of O by 1.8 Å, much as in the joined cell. Its bare levels are that slab's, and the work is measured against it.", "The comparison with measurements had no search of the whole zone, and took every spin–orbit shift from r²SCAN, so it doesn't test how the edges of BiPO₄ are found here."]}, "run_times": ["structure search with the learned potential PET-MAD and D3 (220 atoms): 734 s on 16 vCPUs (Intel Xeon).", "r²SCAN+rVV10 potentials and edges of a bulk crystal in our DFT code, 2 runs (14 to 18 atoms): 7 to 11 s each on 16 vCPUs (AMD EPYC, Intel Xeon).", "HSE06 band edges of a bulk crystal in our DFT code, 2 runs (14 to 18 atoms): 12 to 23 s each on 16 vCPUs (AMD EPYC).", "r²SCAN+rVV10 relaxation of a slab in our DFT code, 3 runs (108 to 220 atoms): 70 to 410 s each on 16 vCPUs (AMD EPYC).", "r²SCAN+rVV10 single point of a slab in our DFT code, 3 runs (108 to 220 atoms): 64 to 395 s each on 16 vCPUs (Intel Xeon).", "HSE06 band edges of ZnAl₂S₄, at listed points and over the zone, in our DFT code (14 atoms): 23 s on 16 vCPUs (Intel Xeon).", "HSE06 band edges of BiPO₄, at listed points and over the zone, in our DFT code (18 atoms): 28 s on 16 vCPUs (AMD EPYC).", "HSE06 band edges of BiPO₄ over the zone, without and with spin–orbit coupling, each started from r²SCAN, in our DFT code (18 atoms): 442 s on 16 vCPUs (Intel Xeon)."]}